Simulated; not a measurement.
{"formula": "FrLuSe2", "space_group": "R-3m", "property": "effective masses", "method": {"name": "r²SCAN+rVV10 without spin–orbit coupling or phonons, as the bare bands' conductivity masses, averaged over each edge's carriers at 300 K", "program": "The DFT code and BoltzTraP2 26.3.1", "known_error": "In our tests against HSE06 with spin–orbit coupling, r²SCAN's mean masses were 8% off for the electrons of 12 semiconductors and 13% off for the holes of nine, which were mostly too light."}, "notes": ["A carrier's mass is the harmonic mean over directions.", "The distance to the next band is the least at one k-point, among the states within 0.1 eV of the edge.", "Spin–orbit coupling on its heavy atoms can change the masses markedly.", "Spin–orbit coupling splits a degenerate valence top, and can make the holes' density-of-states mass lighter.", "Coordinates of k are in the reciprocal axes of the conventional cell.", "The remaining notes are on the crystal's structure and ground state.", "Nearly all the compounds of Fr from which the hull is built are copies of like elements' compounds, so a missing competing phase is likelier than usual.", "The gap in r²SCAN+rVV10 is typically 20 to 30% too narrow, by our tests.", "With spin–orbit coupling a gap in r²SCAN+rVV10 is usually too narrow, so it needn't be nearer the real one than the gap without."], "structure": {"cell": {"a": 4.141, "c": 25.354}, "sites": [["Fr", "3a", 0, 0, 0], ["Lu", "3b", 0, 0, 0.5], ["Se", "6c", 0, 0, 0.2265]], "relaxed_in": "r²SCAN+rVV10", "starting_structure": "a guess, made by putting other elements into another crystal's structure, with its cell estimated from like compounds, by learned potentials and a fit to DFT's volumes"}, "values": {"electron_mass_mₑ": 0.42, "electron_masses_by_direction_mₑ": {"in the ab plane": 0.39, "along c": 0.5}, "electron_density_of_states_mass_mₑ": 1.1, "effective_density_of_conduction_states_at_300_K_per_cm3": 2.8e+19, "conduction_bottom_at": "zone-boundary point k = (0, 0.5, 1)", "distance_to_the_next_conduction_band_eV": 1.63, "hole_mass_mₑ": 0.75, "hole_masses_by_direction_mₑ": {"in the ab plane": 0.52, "along c": 4.9}, "hole_density_of_states_mass_mₑ": 1.6, "effective_density_of_valence_states_at_300_K_per_cm3": 5.2e+19, "valence_top_at": "Γ", "distance_to_the_next_valence_band_eV": 0.0}, "ground_state": {"method": "r²SCAN+rVV10", "program": "dft", "energy_above_hull_meV_per_atom": 0, "magnetic_order": "none"}, "notes_on_the_results": {"notes": ["Two bands meet at the valence top, to within 5 meV."]}, "run_times": {"this_property": ["r²SCAN+rVV10 single point with band energies, 4 runs (4 atoms, 100 k-points): from 26 s (bands at 50 k-points) to 50 s (bands at 254 k-points) on 4 vCPUs (Intel Xeon), summing to 2.4 min.", "r²SCAN+rVV10 single point with band energies, 2 runs (4 atoms, 100 k-points, bands at 320 k-points): 6 to 7 s each on 16 vCPUs (AMD EPYC).", "BoltzTraP2, band interpolation and Boltzmann transport (4 atoms, 4 bands, 737 irreducible k-points): 26 s on 4 vCPUs (Intel Xeon).", "Together these used 15 vCPU-minutes."]}}